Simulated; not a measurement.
{"material": "P6₃/mmc Na₃Sb(0001) on P-3m1 La₂O₂S(0001)", "family": "junctions of semiconductors and insulators", "design": {"substrate": "La2O2S", "film": "Na3Sb", "fit": 1}, "method": "One abrupt interface between two stoichiometric slabs in vacuum, at 0 K, with the film strained to the substrate. Indices are on the axes of each space group's standard setting. Each crystal was relaxed beforehand in r²SCAN+rVV10 in VASP. The learned potential PET-MAD ranked its faces and endings, and with D3 chose the arrangement, and but for magnetic metals and some other magnets set the film's thinning and inner displacements and each slab's far face, which DFT holds as they are. r²SCAN+rVV10 in our DFT code (PAW, 480 eV, dipole correction) relaxed up to 6 Å on each side of the interface, and the same atoms of each slab alone, for up to three pairs of endings. The values are those of the pair with the highest work of separation less the cost of its two cuts, which is the potential's less what the bare slabs gain in DFT. Band edges are those of the unstrained bulk crystals in HSE06, plus any spin–orbit shift from r²SCAN in VASP, lined up by the atoms' potentials in each slab's middle, and followed to the interface along any field there.", "check_against_measurements": {"summary": "The valence offsets were compared with published measurements on 103 pairs, whatever face was measured, and the conduction offsets on 40, many of them derived from measured gaps. They were 0.91 and 0.93 eV off (root mean square). Half of the valence offsets were within 0.38 eV, but 19 missed by over 1 eV, and the worst by 3.9 eV. Sorted afterwards, those with a face that is said to be made neutral by a partly filled plane, or with a warning of a field, did no better than predicting no change, and those with a gap of over 6 eV were about 1.2 eV off. The work and the dipole are unchecked. About a fifth of the library was added after this comparison: most of its magnets, ordered alloys and semimetals, every crystal of over 24 atoms, and those with Pr, Nd or a noble gas.", "properties": {"valence offset": {"bar": "missed, with a mean error in a change of 0.92 eV, against a bar of 0.35 and 1.76 for predicting no change", "least_change_taken_as_resolved": "0.95 eV"}, "conduction offset": {"bar": "missed, with a mean error in a change of 0.70 eV, against a bar of 0.35 and 1.42 for predicting no change", "least_change_taken_as_resolved": "0.95 eV"}}}, "warnings": ["Nothing tests how far the two crystals would react in time, or whether this interface could be grown. Other faces, endings or oxygen contents can give very different values."], "caution": "Some of these results are doubtful; see the notes after them.", "substrate": {"formula": "La2O2S", "space_group": "P-3m1", "lattice_lengths_A": [4.042, 4.042, 6.931], "face": "(0001)", "cells_in_the_ending": 1, "outer_planes_before_relaxing": "O, La at 0.6 Å, S at 2.6 Å", "on_the_relaxed_bare_face": "each element's outermost atom lies at a depth of 0.0 Å for O, 0.6 Å for La and 2.5 Å for S", "hse06_gap_eV": 4.08, "r2scan_rvv10_gap_without_spin_orbit_coupling_eV": 3.34, "spin_orbit_coupling_included": true, "bare_ionisation_energy_eV": 5.58, "bare_electron_affinity_eV": 1.49}, "film": {"formula": "Na3Sb", "space_group": "P6_3/mmc", "lattice_lengths_A": [5.298, 5.298, 9.427], "face": "(0001)", "cells_in_the_ending": 1, "outer_planes_before_relaxing": "Na, NaSb at 1.6 Å", "on_the_relaxed_bare_face": "each element's outermost atom lies at a depth of 0.0 Å for Na and 1.4 Å for Sb", "note": "The lattice lengths are the unstrained crystal's, and the bare levels the strained film's.", "hse06_gap_eV": 0.89, "r2scan_rvv10_gap_without_spin_orbit_coupling_eV": 0.99, "spin_orbit_coupling_included": true, "bare_ionisation_energy_eV": 3.1, "bare_electron_affinity_eV": 2.21}, "fit": "4 cells of Na₃Sb(0001) on 7 of La₂O₂S(0001), with [1-210] along [5-4-10], in 99.1 Å² and 185 atoms; the film is strained by +0.9% and +0.9% in the plane and +0.0% along its normal", "values": {"valence_offset_eV": 2.3, "conduction_offset_eV": -0.9, "work_of_separation_J_per_m2": 0.44, "shortest_distance_across_A": 2.24, "interface_dipole_eV": -0.18, "alignment": "straddling (type I), with the lower conduction edge in Na₃Sb and the higher valence edge in Na₃Sb"}, "standard_errors": {}, "definitions": {"valence_offset_eV": "The film's valence edge less the substrate's.", "conduction_offset_eV": "The film's conduction edge less the substrate's.", "work_of_separation_J_per_m2": "The energy to part the interface into two relaxed slabs, with the film still strained.", "shortest_distance_across_A": "The shortest distance between an atom of the substrate and one of the film.", "interface_dipole_eV": "How far joining raises the film's levels against the substrate's, from where a common vacuum level puts them."}, "search": ["the learned potential PET-MAD, with D3's dispersion, relaxed 32 placings, and has a work of separation of 0.56 J/m² for this one", "La₂O₂S ends, before relaxing and in one cell of its face, in O, La at 0.6 Å, S at 2.6 Å", "Na₃Sb ends, before relaxing and in one cell of its face, in Na, NaSb at 1.6 Å"], "other_endings": [], "bonding": "shortest distance across 2.24 Å (Na–O, the film's atom first); contacts within 1.17 times their covalent radii and 0.7 Å of both atoms' shortest: Na–O 6.1 per nm² at 2.24–2.61 Å, Sb–La 1.0 per nm² at 4.00 Å", "structure": {"cell_A": [[-2.021, 10.502, 0.0], [-8.085, -7.002, 0.0], [0.0, 0.0, 56.0]], "symbols": "O La S La O O La S La O O La S La O O La S La O O La S La O O La S La O O La S La O O La S La O O La S La O O La S La O O La S La O O La S La O O La S La O O La S La O O La S La O O La S La O O La S La O O La S La O O La S La O O La S La O O La S La O Na Na Sb Na Na Na Sb Na Na Na Sb Na Na Na Sb Na Na Na Sb Na Na Na Sb Na Na Na Sb Na Na Na Sb Na Na Na Sb Na Na Na Sb Na Na Na Sb Na Na Na Sb Na Na Na Sb Na Na Na Sb Na Na Na Sb Na Na Na Sb Na Na Na Sb Na Na Na Sb Na Na Na Sb Na Na Na Sb Na", "substrate_atoms": 105, "positions_from_the_learned_potential_A": [[-6.07, -1.17, 6.67], [-4.05, -2.34, 7.24], [-6.07, -3.5, 9.21], [-6.07, -1.17, 11.16], [-4.04, -2.33, 11.79], [-6.06, -1.17, 13.58], [-4.04, -2.33, 14.21], [-6.06, -3.5, 16.15], [-6.06, -1.17, 18.09], [-4.04, -2.33, 18.73], [-6.06, -1.17, 20.51], [-4.03, -2.33, 21.13], [-6.05, -3.49, 23.1], [-6.04, -1.09, 24.96], [-3.96, -2.21, 25.67], [-8.09, 2.33, 6.67], [-6.07, 1.16, 7.24], [-8.09, 0.0, 9.21], [-8.09, 2.33, 11.16], [-6.06, 1.17, 11.79], [-8.08, 2.33, 13.58], [-6.06, 1.17, 14.21], [-8.08, -0.0, 16.15], [-8.08, 2.33, 18.09], [-6.06, 1.17, 18.73], [-8.08, 2.33, 20.51], [-6.07, 1.17, 21.12], [-8.12, -0.05, 23.06], [-8.06, 2.3, 24.89], [-6.09, 1.2, 25.34], [-4.05, 2.33, 6.67], [-2.03, 1.16, 7.24], [-4.05, 0.0, 9.21], [-4.05, 2.33, 11.16], [-2.02, 1.17, 11.79], [-4.04, 2.33, 13.58], [-2.02, 1.17, 14.21], [-4.04, -0.0, 16.15], [-4.04, 2.33, 18.09], [-2.02, 1.17, 18.73], [-4.04, 2.33, 20.51], [-2.03, 1.17, 21.11], [-3.98, -0.01, 23.07], [-4.09, 2.31, 24.94], [-2.06, 1.2, 25.68], [-6.07, 5.83, 6.67], [-4.05, 4.66, 7.24], [-6.07, 3.5, 9.21], [-6.07, 5.83, 11.16], [-4.04, 4.67, 11.79], [-6.06, 5.83, 13.58], [-4.04, 4.67, 14.21], [-6.06, 3.5, 16.15], [-6.06, 5.83, 18.09], [-4.04, 4.67, 18.73], [-6.06, 5.83, 20.51], [-4.05, 4.68, 21.13], [-6.08, 3.56, 23.06], [-6.13, 5.88, 25.14], [-4.2, 4.61, 25.67], [-8.09, -4.67, 6.67], [-8.09, 4.66, 7.24], [-0.0, 0.0, 9.21], [-8.09, -4.67, 11.16], [-8.08, 4.67, 11.79], [-8.08, -4.67, 13.58], [-8.08, 4.67, 14.21], [0.0, 0.0, 16.15], [-8.08, -4.67, 18.09], [-8.08, 4.67, 18.73], [-8.08, -4.67, 20.51], [-8.09, 4.67, 21.12], [-0.03, -0.01, 23.09], [-8.12, -4.62, 24.95], [-8.21, 4.64, 25.59], [-2.03, 5.83, 6.67], [-8.09, -2.34, 7.24], [-2.03, 3.5, 9.21], [-2.03, 5.83, 11.16], [-8.08, -2.33, 11.79], [-2.02, 5.83, 13.58], [-8.08, -2.33, 14.21], [-2.02, 3.5, 16.15], [-2.02, 5.83, 18.09], [-8.08, -2.33, 18.73], [-2.02, 5.83, 20.51], [-8.08, -2.33, 21.12], [-2.04, 3.52, 23.1], [-2.04, 5.73, 25.13], [-7.94, -2.34, 25.69], [-2.03, -1.17, 6.67], [-2.03, 8.17, 7.24], [-4.05, 7.0, 9.21], [-2.03, -1.17, 11.16], [-2.02, 8.17, 11.79], [-2.02, -1.17, 13.58], [-2.02, 8.17, 14.21], [-4.04, 7.0, 16.15], [-2.02, -1.17, 18.09], [-2.02, 8.17, 18.73], [-2.02, -1.17, 20.51], [-2.03, 8.16, 21.13], [-4.04, 6.99, 23.18], [-1.92, -1.16, 25.12], [-1.85, 7.99, 25.67], [-7.8, -5.07, 49.33], [-7.8, 3.09, 47.78], [-6.79, 6.01, 47.94], [-7.79, -5.08, 46.27], [-6.78, 6.01, 44.76], [-7.79, 3.09, 43.19], [-7.79, -5.08, 43.19], [-6.78, 6.01, 41.62], [-7.79, -5.08, 40.04], [-7.79, 3.09, 38.48], [-6.78, 6.01, 38.48], [-7.79, -5.08, 36.91], [-6.78, 6.01, 35.33], [-7.79, 3.09, 33.76], [-7.79, -5.08, 33.76], [-6.81, 6.06, 32.16], [-8.02, -4.88, 30.49], [-7.69, 3.01, 29.97], [-6.83, 6.06, 29.11], [-8.85, 4.41, 27.71], [-4.77, 3.68, 49.33], [-2.74, 1.34, 47.78], [-1.74, 4.26, 47.94], [-4.76, 3.67, 46.27], [-1.73, 4.26, 44.76], [-2.74, 1.34, 43.19], [-4.76, 3.67, 43.19], [-1.73, 4.26, 41.62], [-4.76, 3.67, 40.04], [-2.74, 1.34, 38.48], [-1.73, 4.26, 38.48], [-4.76, 3.67, 36.91], [-1.73, 4.26, 35.33], [-2.74, 1.34, 33.76], [-4.76, 3.67, 33.76], [-1.76, 4.27, 32.24], [-4.41, 3.26, 30.65], [-2.46, 1.44, 28.04], [-1.88, 4.4, 29.07], [-4.76, 4.13, 27.83], [-8.81, 0.18, 49.33], [-6.79, -2.16, 47.78], [-5.78, 0.76, 47.94], [-8.8, 0.17, 46.27], [-5.77, 0.76, 44.76], [-6.78, -2.16, 43.19], [-8.8, 0.17, 43.19], [-5.77, 0.76, 41.62], [-8.8, 0.17, 40.04], [-6.78, -2.16, 38.48], [-5.77, 0.76, 38.48], [-8.8, 0.17, 36.91], [-5.77, 0.76, 35.33], [-6.78, -2.16, 33.76], [-8.8, 0.17, 33.76], [-5.79, 0.74, 32.22], [-8.44, -0.3, 30.64], [-7.17, -2.39, 28.05], [-5.81, 0.76, 28.9], [-9.13, 0.58, 27.82], [-3.76, -1.57, 49.33], [-3.76, 6.59, 47.78], [-2.75, 9.51, 47.94], [-3.75, -1.58, 46.27], [-2.74, 9.51, 44.76], [-3.75, 6.59, 43.19], [-3.75, -1.58, 43.19], [-2.74, 9.51, 41.62], [-3.75, -1.58, 40.04], [-3.75, 6.59, 38.48], [-2.74, 9.51, 38.48], [-3.75, -1.58, 36.91], [-2.74, 9.51, 35.33], [-3.75, 6.59, 33.76], [-3.75, -1.58, 33.76], [-2.72, 9.53, 32.18], [-3.84, -1.25, 30.67], [-3.81, 6.71, 29.66], [-2.83, 9.62, 29.13], [-3.87, -1.79, 27.86]], "relaxed_positions_A": [[-6.07, -1.17, 6.67], [-4.05, -2.34, 7.24], [-6.07, -3.5, 9.21], [-6.07, -1.17, 11.16], [-4.04, -2.33, 11.79], [-6.06, -1.17, 13.58], [-4.04, -2.33, 14.21], [-6.06, -3.5, 16.15], [-6.06, -1.17, 18.09], [-4.04, -2.33, 18.73], [-6.06, -1.17, 20.51], [-4.03, -2.34, 21.15], [-6.05, -3.49, 23.1], [-6.04, -1.1, 24.97], [-3.96, -2.21, 25.67], [-8.09, 2.33, 6.67], [-6.07, 1.16, 7.24], [-8.09, 0.0, 9.21], [-8.09, 2.33, 11.16], [-6.06, 1.17, 11.79], [-8.08, 2.33, 13.58], [-6.06, 1.17, 14.21], [-8.08, 0.0, 16.15], [-8.08, 2.33, 18.09], [-6.06, 1.17, 18.73], [-8.08, 2.33, 20.51], [-6.06, 1.17, 21.14], [-8.12, -0.05, 23.05], [-8.06, 2.3, 24.89], [-6.09, 1.2, 25.29], [-4.05, 2.33, 6.67], [-2.03, 1.16, 7.24], [-4.05, 0.0, 9.21], [-4.05, 2.33, 11.16], [-2.02, 1.17, 11.79], [-4.04, 2.33, 13.58], [-2.02, 1.17, 14.21], [-4.04, 0.0, 16.15], [-4.04, 2.33, 18.09], [-2.02, 1.17, 18.73], [-4.04, 2.33, 20.51], [-2.02, 1.16, 21.13], [-3.98, -0.02, 23.06], [-4.09, 2.31, 24.94], [-2.05, 1.2, 25.65], [-6.07, 5.83, 6.67], [-4.05, 4.66, 7.24], [-6.07, 3.5, 9.21], [-6.07, 5.83, 11.16], [-4.04, 4.67, 11.79], [-6.06, 5.83, 13.58], [-4.04, 4.67, 14.21], [-6.06, 3.5, 16.15], [-6.06, 5.83, 18.09], [-4.04, 4.67, 18.73], [-6.06, 5.83, 20.51], [-4.05, 4.68, 21.15], [-6.08, 3.56, 23.05], [-6.13, 5.88, 25.17], [-4.21, 4.61, 25.66], [-8.09, -4.67, 6.67], [-8.09, 4.66, 7.24], [-0.0, 0.0, 9.21], [-8.09, -4.67, 11.16], [-8.08, 4.67, 11.79], [-8.08, -4.67, 13.58], [-8.08, 4.67, 14.21], [0.0, 0.0, 16.15], [-8.08, -4.67, 18.09], [-8.08, 4.67, 18.73], [-8.08, -4.67, 20.51], [-8.08, 4.67, 21.14], [-0.03, -0.01, 23.08], [-8.12, -4.63, 24.97], [-8.21, 4.63, 25.57], [-2.03, 5.83, 6.67], [-8.09, -2.34, 7.24], [-2.03, 3.5, 9.21], [-2.03, 5.83, 11.16], [-8.08, -2.33, 11.79], [-2.02, 5.83, 13.58], [-8.08, -2.33, 14.21], [-2.02, 3.5, 16.15], [-2.02, 5.83, 18.09], [-8.08, -2.33, 18.73], [-2.02, 5.83, 20.51], [-8.08, -2.33, 21.14], [-2.03, 3.51, 23.09], [-2.04, 5.73, 25.16], [-7.96, -2.33, 25.64], [-2.03, -1.17, 6.67], [-2.03, 8.17, 7.24], [-4.05, 7.0, 9.21], [-2.03, -1.17, 11.16], [-2.02, 8.17, 11.79], [-2.02, -1.17, 13.58], [-2.02, 8.17, 14.21], [-4.04, 7.0, 16.15], [-2.02, -1.17, 18.09], [-2.02, 8.17, 18.73], [-2.02, -1.17, 20.51], [-2.03, 8.16, 21.15], [-4.04, 6.99, 23.17], [-1.92, -1.16, 25.15], [-1.86, 7.99, 25.65], [-7.78, -5.08, 49.35], [-7.78, 3.09, 47.8], [-6.77, 6.0, 47.96], [-7.78, -5.09, 46.29], [-6.77, 6.0, 44.77], [-7.78, 3.09, 43.21], [-7.78, -5.08, 43.21], [-6.77, 6.0, 41.64], [-7.78, -5.08, 40.06], [-7.78, 3.09, 38.49], [-6.77, 6.0, 38.49], [-7.78, -5.08, 36.92], [-6.77, 6.0, 35.34], [-7.78, 3.09, 33.78], [-7.78, -5.08, 33.78], [-6.79, 6.06, 32.17], [-8.02, -4.87, 30.5], [-7.7, 3.01, 30.02], [-6.84, 6.08, 29.1], [-8.84, 4.39, 27.72], [-4.75, 3.67, 49.35], [-2.73, 1.34, 47.8], [-1.72, 4.25, 47.96], [-4.75, 3.66, 46.29], [-1.71, 4.25, 44.77], [-2.72, 1.33, 43.21], [-4.75, 3.67, 43.21], [-1.71, 4.25, 41.64], [-4.75, 3.67, 40.06], [-2.72, 1.33, 38.49], [-1.71, 4.25, 38.49], [-4.75, 3.67, 36.92], [-1.71, 4.25, 35.34], [-2.72, 1.33, 33.78], [-4.75, 3.67, 33.78], [-1.76, 4.27, 32.26], [-4.39, 3.25, 30.67], [-2.48, 1.46, 28.08], [-1.89, 4.42, 29.06], [-4.75, 4.14, 27.86], [-8.79, 0.17, 49.35], [-6.77, -2.17, 47.8], [-5.76, 0.75, 47.96], [-8.79, 0.16, 46.29], [-5.76, 0.75, 44.77], [-6.77, -2.17, 43.21], [-8.79, 0.17, 43.21], [-5.76, 0.75, 41.64], [-8.79, 0.17, 40.06], [-6.77, -2.17, 38.49], [-5.76, 0.75, 38.49], [-8.79, 0.17, 36.92], [-5.76, 0.75, 35.34], [-6.77, -2.17, 33.78], [-8.79, 0.17, 33.78], [-5.78, 0.74, 32.25], [-8.43, -0.3, 30.66], [-7.15, -2.36, 28.12], [-5.81, 0.77, 28.88], [-9.15, 0.59, 27.85], [-3.74, -1.58, 49.35], [-3.74, 6.59, 47.8], [-2.73, 9.5, 47.96], [-3.74, -1.59, 46.29], [-2.72, 9.5, 44.77], [-3.73, 6.59, 43.21], [-3.73, -1.58, 43.21], [-2.72, 9.5, 41.64], [-3.73, -1.58, 40.06], [-3.73, 6.59, 38.49], [-2.72, 9.5, 38.49], [-3.73, -1.58, 36.92], [-2.72, 9.5, 35.34], [-3.73, 6.59, 33.78], [-3.73, -1.58, 33.78], [-2.71, 9.52, 32.19], [-3.84, -1.22, 30.7], [-3.82, 6.72, 29.69], [-2.87, 9.64, 29.13], [-3.88, -1.78, 27.89]], "largest_force_eV_per_A": 0.047}, "notes_on_the_results": {"warnings": ["The joined cell has rearranged, moving an atom of Na in Na₃Sb by 1.4 Å, and another search could end elsewhere."]}, "run_times": ["structure search with the learned potential PET-MAD and D3 (185 atoms): 396 s on 16 vCPUs (AMD EPYC).", "r²SCAN+rVV10 potentials and edges of a bulk crystal in our DFT code, 2 runs (5 to 8 atoms): 5 to 9 s each on 16 vCPUs (AMD EPYC).", "HSE06 band edges of a bulk crystal in our DFT code, 2 runs (5 to 8 atoms): 8 to 10 s each on 16 vCPUs (AMD EPYC).", "r²SCAN+rVV10 relaxation of a slab in our DFT code, 3 runs (80 to 185 atoms): 35 to 584 s each on 16 vCPUs (Intel Xeon).", "r²SCAN+rVV10 single point of a slab in our DFT code, 3 runs (80 to 185 atoms): 38 to 412 s each on 16 vCPUs (Intel Xeon)."]}